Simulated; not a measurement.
{"formula": "LaCuGe", "space_group": "P6_3/mmc", "property": "plasma frequency and Fermi velocity", "method": {"name": "r²SCAN", "program": "The DFT code and BoltzTraP2 26.3.1", "known_error": "In our tests on 28 metals, its plasma frequencies missed the measured ones by 13% in the median and were mostly too high, most of all in the magnets Fe and FeSn, at 1.7 and 2.6 times the measured."}, "notes": ["BoltzTraP2 interpolated the bands from 288 irreducible k-points. The sums over the Fermi surface are at 300 K, without spin–orbit coupling. The plasma frequency is Drude's, unscreened. All electrons are taken to have one mean free path λ, which isn't calculated. Correlations that make electrons heavier are left out."], "caution": "The crystal's structure or ground state is in some doubt; see the notes after the results.", "structure": {"cell": {"a": 4.309, "c": 8.22}, "sites": [["La", "2a", 0, 0, 0], ["Cu", "2c", "1/3", "2/3", 0.25], ["Ge", "2d", "1/3", "2/3", 0.75]], "relaxed_in": "r²SCAN", "starting_structure": "a guess, made by putting other elements into a known structure and scaling its cell"}, "values": {"plasma_frequency_eV": 1.86, "rms_fermi_velocity_1e5_m_per_s": 3.85, "resistivity_times_mean_free_path_1e-16_ohm_m2": 62.5, "lowest_plasma_frequency_eV": 1.02, "highest_plasma_frequency_eV": 2.16, "resistivity_times_mean_free_path_along_best_axis_1e-16_ohm_m2": 48.3, "resistivity_times_mean_free_path_along_worst_axis_1e-16_ohm_m2": 152}, "ground_state": {"method": "r²SCAN", "program": "dft", "energy_above_hull_meV_per_atom": 0, "magnetic_order": "none"}, "notes_on_the_results": {"notes": ["The plasma frequency is 2.16 eV in the ab plane and 1.02 along c, with a root mean square of 1.86. On their own k-mesh, these sums have 0.20 states per eV and atom at the Fermi level.", "The resistivity times λ is 48.3 × 10⁻¹⁶ Ω m² in the ab plane and 152 along c, with a harmonic mean of 62.5.", "The remaining notes are on the crystal's structure and ground state.", "The crystal's relaxation began in space group P6_3mc with 6 atoms in the primitive cell, and ended within 0.03 Å of the higher symmetry of space group P6_3/mmc.", "Learned potentials relaxed some other structures of this formula and put them higher, and DFT didn't calculate them, so one may still be lower."]}, "run_times": {"this_property": ["r²SCAN single point with band energies, 2 runs (6 atoms, 405 k-points): 14 s (bands at 135 k-points) and 23 s (bands at 64 k-points) on 4 vCPUs.", "r²SCAN single point with band energies, 3 runs (6 atoms, 405 k-points): from 9 s (bands at 288 k-points) to 11 s (bands at 320 k-points) on 16 vCPUs (Intel Xeon), summing to 30 s.", "BoltzTraP2, band interpolation and Boltzmann transport, 3 runs (6 atoms, 6 bands): from 4 s (64 irreducible k-points) to 5 s (288 irreducible k-points) on 4 vCPUs (AMD EPYC), summing to 13 s.", "Together these used 11 vCPU-minutes."]}}